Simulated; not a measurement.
{"series": "Adsorption of SiF4 on H-ended Si", "what_changes": "the face", "about": "These values are gathered from the members' own records, and the series may have further members that aren't given here. A pair of members is compared in the methods that have both. The methods disagree on it if two put it in opposite orders, each by more than any stated margin, and it's otherwise too close to tell if one is within that margin. Signs are counted likewise. A percentage is null where the mean size is within the margin. Agreement between methods doesn't show that they're right.", "quantities": [{"quantity": "adsorption energy, in eV", "methods_and_checks": ["Plane-wave PAW DFT, with one adsorbate in a periodic slab's cell. A learned potential proposed the poses, r²SCAN+rVV10 relaxed the best, and the other functionals took its lowest structure, which they relaxed again on metals and left as it was elsewhere, so another form may be lower in them. Each value is for the lowest structure found in which the adsorbate stays whole, counted from the clean slab and the free adsorbate, and is negative for binding. A member that reacted in every start, or in effect in its lowest structure, is missing. Reactions weren't searched for and no barrier was calculated, so a member with no remark on a lower product may be only metastable too. Members can also differ in their cell, as each one's coverage shows, and unlike surfaces in their slab's thickness and in how fully they're ended."], "members": [{"member": "Si(100)-(2×1), with one H on each dimer atom", "note": "0.8 per nm²; no bond to the surface; its class is unchecked against measurements", "r²SCAN+rVV10": -0.25, "rev-vdW-DF2": -0.19, "RPBE-D3": -0.17, "HSE06-D3": -0.27, "ωB97M-V": -0.27}, {"member": "Si(110), with one H on each top Si atom", "note": "0.8 per nm²; no bond to the surface; its class is unchecked against measurements", "r²SCAN+rVV10": -0.19, "rev-vdW-DF2": -0.15, "RPBE-D3": -0.15, "HSE06-D3": -0.21, "ωB97M-V": -0.2}, {"member": "Si(111), with one H on each top Si atom", "note": "0.9 per nm²; no bond to the surface; its class is unchecked against measurements", "r²SCAN+rVV10": -0.17, "rev-vdW-DF2": -0.14, "RPBE-D3": -0.15, "HSE06-D3": -0.21, "ωB97M-V": -0.18}], "agreement": {"margin": 0.05, "all methods": {"on_each_member's_sign": {"agree": 3, "disagree": 0}, "on_each_pair's_order": {"agree": 0, "disagree": 0, "too_close_to_tell": 3}}, "rev-vdW-DF2 against r²SCAN+rVV10": {"on_each_member's_sign": {"agree": 3, "disagree": 0}, "on_each_pair's_order": {"agree": 0, "disagree": 0, "too_close_to_tell": 3}, "mean_difference": 0.0433, "mean_absolute_difference_as_percent_of_the_mean_size": 21.3, "mean_absolute_difference_in_changes_between_members_as_percent_of_their_mean_size": 37.5}, "RPBE-D3 against r²SCAN+rVV10": {"on_each_member's_sign": {"agree": 3, "disagree": 0}, "on_each_pair's_order": {"agree": 0, "disagree": 0, "too_close_to_tell": 3}, "mean_difference": 0.0467, "mean_absolute_difference_as_percent_of_the_mean_size": 23.0, "mean_absolute_difference_in_changes_between_members_as_percent_of_their_mean_size": 75.0}, "HSE06-D3 against r²SCAN+rVV10": {"on_each_member's_sign": {"agree": 3, "disagree": 0}, "on_each_pair's_order": {"agree": 2, "disagree": 0, "too_close_to_tell": 1}, "mean_difference": -0.0267, "mean_absolute_difference_as_percent_of_the_mean_size": 13.1, "mean_absolute_difference_in_changes_between_members_as_percent_of_their_mean_size": 25.0}, "ωB97M-V against r²SCAN+rVV10": {"on_each_member's_sign": {"agree": 3, "disagree": 0}, "on_each_pair's_order": {"agree": 2, "disagree": 0, "too_close_to_tell": 1}, "mean_difference": -0.0133, "mean_absolute_difference_as_percent_of_the_mean_size": 6.6, "mean_absolute_difference_in_changes_between_members_as_percent_of_their_mean_size": 12.5}}}]}